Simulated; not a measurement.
{"formula": "Rb2LiAg3F12", "space_group": "R-3", "property": "effective masses", "method": {"name": "r²SCAN without spin–orbit coupling or phonons, as the bare bands' conductivity masses, averaged over each edge's carriers at 300 K", "program": "The DFT code and BoltzTraP2 26.3.1"}, "notes": ["A carrier's mass is the harmonic mean over directions.", "The distance to the next band is the least at one k-point, among the states within 0.1 eV of the edge.", "Coordinates of k are in the reciprocal axes of the conventional cell.", "The remaining notes are on the crystal's structure and ground state.", "In our tests on oxides and fluorides of Cu or Ag that is beyond divalent, the gap in r²SCAN was typically 45 to 65% narrower than HSE06's, which may itself be too wide."], "caution": "Some of these results are doubtful; see the notes after them.", "values": {"electron_mass_mₑ": 19, "electron_masses_by_direction_mₑ": {"in the ab plane": 32, "along c": 10}, "electron_density_of_states_mass_mₑ": 23, "effective_density_of_conduction_states_at_300_K_per_cm3": 2.8e+21, "conduction_bottom_at": "zone-boundary point k = (0, 0.5, 1)", "distance_to_the_next_conduction_band_eV": 0.0, "hole_mass_mₑ": 5.2, "hole_masses_by_direction_mₑ": {"in the ab plane": 3.9, "along c": 15}, "hole_density_of_states_mass_mₑ": 6.5, "effective_density_of_valence_states_at_300_K_per_cm3": 4.1e+20, "valence_top_at": "Γ", "distance_to_the_next_valence_band_eV": 0.03}, "structure": {"cell": {"a": 7.619, "c": 16.431}, "sites": [["Rb", "6c", 0, 0, 0.3691], ["Li", "3a", 0, 0, 0], ["Ag", "9d", 0.5, 0, 0.5], ["F", "18f", -0.0036, 0.2122, 0.9275], ["F", "18f", 0.068, 0.5956, 0.9]], "relaxed_in": "r²SCAN", "starting_structure": "a guess, made by putting other elements into another crystal's structure, and relaxing or resizing it with learned potentials"}, "ground_state": {"method": "r²SCAN", "program": "dft", "energy_above_hull_meV_per_atom": 0, "magnetic_order": "none"}, "notes_on_the_results": {"notes": ["The gap of these bands, 2.04 eV, is well under HSE06's with spin–orbit coupling, 3.65, so their edges may be other states than the real ones, or have other shapes."], "on_the_method": {"known_error": "We have no test on bands as narrow as its electrons' and holes', whose masses depend strongly on the functional, and whose real carriers often hop as small polarons."}}, "run_times": {"this_property": ["r²SCAN single point with band energies, 5 runs (18 atoms, 50 k-points): from 11 s (bands at 40 k-points) to 58 s (bands at 290 k-points) on 16 vCPUs, summing to 3.0 min.", "BoltzTraP2, band interpolation and Boltzmann transport (18 atoms, 7 bands, 561 irreducible k-points): 6 s on 4 vCPUs (AMD EPYC).", "Together these used 48 vCPU-minutes."]}}